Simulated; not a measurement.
{"material": "Pnma NiGe(001) on C2/m Sc₂Si₂O₇(010)", "family": "metals on semiconductors and insulators", "design": {"substrate": "Sc2Si2O7", "film": "NiGe", "fit": 1}, "method": "One abrupt interface between two stoichiometric slabs in vacuum, at 0 K, with the film strained to the substrate. Indices are on the axes of each space group's standard setting. Each crystal was relaxed beforehand in r²SCAN+rVV10 in VASP. The learned potential PET-MAD ranked its faces and endings, and with D3 chose the arrangement, and but for magnetic metals and some other magnets set the film's thinning and inner displacements and each slab's far face, which DFT holds as they are. r²SCAN+rVV10 in our DFT code (PAW, 480 eV, dipole correction) relaxed up to 6 Å on each side of the interface, and the same atoms of each slab alone, for up to three pairs of endings. The values are those of the pair with the highest work of separation less the cost of its two cuts, which is the potential's less what the bare slabs gain in DFT. Band edges are those of the unstrained bulk crystals in HSE06, plus any spin–orbit shift from r²SCAN in VASP, lined up by the atoms' potentials in each slab's middle, and followed to the interface along any field there.", "check_against_measurements": {"summary": "The barriers were compared with published measurements on 249 pairs, whatever face was measured and with a pair's two barriers related by its measured gap, and were 0.45 eV off for electrons and 0.53 for holes (root mean square), with the largest misses on wide gaps. Their differences between two substrates under one metal beat predicting none, though for electrons only narrowly without the gaps of over 5 eV, but those between two metals on one substrate didn't: they were 0.44 eV off against 0.38, though 70% of those measured at 0.2 eV or more had the right sign. The works were compared with those of 62 pairs, mostly from liquid drops on ceramics or glass and then raised by 28% (the median by which the solid metals' calculated surface energies exceed their liquids' measured surface tensions), and were 0.76 J/m² too high on average, most of all on nitrides, SiC and diamond, and their differences were worse than predicting none (1.04 against 0.54 J/m²). The dipole is unchecked. Where two metals' barriers were calculated to differ by 0.65 eV or more, the measured difference was typically a third of that, so a ranking of metals is the calculation's, and may not hold in real contacts. The 25 electron barriers that were calculated at 0.6 eV or less, with 1.5 eV or more for holes, were 0.5 eV too low on average. About a fifth of the library was added after this comparison: most of its magnets, ordered alloys and semimetals, every crystal of over 24 atoms, and those with Pr, Nd or a noble gas. Eleven electron barriers with those metals, seven of them Cr's, were then 0.77 eV off, or 0.43 without Cr on BN, which was 2.2 eV too low. Three more were stopped unfinished.", "properties": {"electron barrier": {"bar": "missed, with an error in a change of substrate of 0.63 eV, against a bar of 0.40 and 1.31 for predicting no change", "least_change_taken_as_resolved": "0.65 eV"}, "hole barrier": {"bar": "missed, with an error in a change of substrate of 0.80 eV, against a bar of 0.40 and 1.71 for predicting no change", "least_change_taken_as_resolved": "0.8 eV"}}, "failed": {"a barrier's change between two metals on one substrate": "an error of 0.44 eV, against a bar of 0.40 and 0.38 for predicting no change", "work of separation": "an error in a change of 1.04 J/m², against a bar of 0.45 and 0.54 for predicting no change"}}, "known_limit": "Against measurements of liquid metals on crystals with a gap, this method's works of separation did worse than predicting no change. They are those of ideal, clean faces, and can be many times the measured ones, above all on diamond, SiC and nitrides.", "warnings": ["Nothing tests how far the two crystals would react in time, or whether this interface could be grown. Other faces, endings or oxygen contents can give very different values."], "caution": "Some of these results are doubtful; see the notes after them.", "substrate": {"formula": "Sc2Si2O7", "space_group": "C2/m", "lattice_lengths_A": [6.513, 8.496, 4.681], "face": "(010)", "cells_in_the_ending": 1, "outer_planes_before_relaxing": "ScO₂, Si₂O₃ at 1.6 Å, ScO₂ at 3.1 Å", "on_the_relaxed_bare_face": "each element's outermost atom lies at a depth of 0.0 Å for O, 0.1 Å for Sc and 1.3 Å for Si", "hse06_gap_eV": 6.39, "r2scan_rvv10_gap_without_spin_orbit_coupling_eV": 4.94, "spin_orbit_coupling_included": false, "bare_ionisation_energy_eV": 7.29, "bare_electron_affinity_eV": 0.9}, "film": {"formula": "NiGe", "space_group": "Pnma", "lattice_lengths_A": [5.315, 3.426, 5.777], "face": "(001)", "cells_in_the_ending": 1, "outer_planes_before_relaxing": "Ge, Ni at 0.6 Å, Ni at 1.3 Å, Ge at 1.9 Å", "on_the_relaxed_bare_face": "each element's outermost atom lies at a depth of 0.0 Å for Ge and 0.7 Å for Ni", "note": "The lattice lengths are the unstrained crystal's, and the bare levels the strained film's.", "bare_work_function_eV": 4.64}, "fit": "5 cells of NiGe(001) on 3 of Sc₂Si₂O₇(010), with [1-10] along [100], in 89.2 Å² and 245 atoms; the film is strained by +3.0% and −4.9% in the plane and +1.5% along its normal", "values": {"electron_barrier_eV": 2.23, "hole_barrier_eV": 4.16, "work_of_separation_J_per_m2": 1.03, "shortest_distance_across_A": 1.93, "interface_dipole_eV": 1.51}, "standard_errors": {}, "definitions": {"electron_barrier_eV": "The substrate's conduction edge less the Fermi level.", "hole_barrier_eV": "The Fermi level less the substrate's valence edge.", "work_of_separation_J_per_m2": "The energy to part the interface into two relaxed slabs, with the film still strained.", "shortest_distance_across_A": "The shortest distance between an atom of the substrate and one of the film.", "interface_dipole_eV": "How far joining raises the film's levels against the substrate's, from where a common vacuum level puts them."}, "search": ["the learned potential PET-MAD, with D3's dispersion, relaxed 32 placings, and has a work of separation of 1.07 J/m² for this one", "Sc₂Si₂O₇ ends, before relaxing and in one cell of its face, in ScO₂, Si₂O₃ at 1.6 Å, ScO₂ at 3.1 Å", "NiGe ends, before relaxing and in one cell of its face, in Ge, Ni at 0.6 Å, Ni at 1.3 Å, Ge at 1.9 Å"], "other_endings": [], "bonding": "shortest distance across 1.93 Å (Ge–O, the film's atom first); contacts within 1.17 times their covalent radii and 0.7 Å of both atoms' shortest: Ge–O 3.4 per nm² at 1.93–1.97 Å, Ni–O 2.2 per nm² at 1.98–2.21 Å, Ni–Sc 6.7 per nm² at 2.55–3.34 Å, Ge–Sc 2.2 per nm² at 2.80–2.85 Å", "structure": {"cell_A": [[-1.433, 6.353, 0.0], [-14.043, 0.0, 0.0], [0.0, 0.0, 46.08]], "symbols": "Sc O O Si Si O O O O O Sc Sc O O Si Si O O O O O Sc Sc O O Si Si O O O O O Sc Sc O O Si Si O O O O O Sc Sc O O Si Si O O O O O Sc Sc O O Si Si O O O O O Sc Sc O O Si Si O O O O O Sc Sc O O Si Si O O O O O Sc Sc O O Si Si O O O O O Sc Sc O O Si Si O O O O O Sc Sc O O Si Si O O O O O Sc Sc O O Si Si O O O O O Sc Sc O O Si Si O O O O O Sc Sc O O Si Si O O O O O Sc Sc O O Si Si O O O O O Sc Ge Ni Ni Ge Ge Ni Ni Ge Ge Ni Ni Ge Ge Ni Ni Ge Ge Ni Ni Ge Ge Ni Ni Ge Ge Ni Ni Ge Ge Ni Ni Ge Ge Ni Ni Ge Ge Ni Ni Ge Ge Ni Ni Ge Ge Ni Ni Ge Ge Ni Ni Ge Ge Ni Ni Ge Ge Ni Ni Ge Ge Ni Ni Ge Ge Ni Ni Ge Ge Ni Ni Ge Ge Ni Ni Ge Ge Ni Ni Ge", "substrate_atoms": 165, "positions_from_the_learned_potential_A": [[-10.08, 3.18, 7.03], [-8.65, 1.76, 6.95], [-6.83, 4.6, 6.95], [-7.67, 4.95, 8.28], [-7.8, 1.4, 8.28], [-8.45, 6.35, 8.14], [-8.96, 3.93, 8.48], [-6.52, 2.42, 8.48], [-6.77, 4.91, 9.65], [-8.71, 1.44, 9.65], [-10.08, 3.18, 10.06], [-9.36, 0.0, 10.99], [-9.43, 4.68, 11.3], [-6.05, 1.67, 11.3], [-6.99, 1.75, 12.63], [-8.49, 4.6, 12.63], [-7.74, 3.18, 12.63], [-8.21, 0.67, 12.63], [-7.27, 5.68, 12.63], [-6.06, 1.67, 13.97], [-9.42, 4.68, 13.97], [-9.36, 0.0, 14.25], [-10.08, 3.18, 15.26], [-8.7, 1.5, 15.54], [-6.78, 4.85, 15.54], [-7.7, 4.93, 16.88], [-7.77, 1.42, 16.88], [-7.02, 0.0, 16.88], [-8.92, 3.85, 16.88], [-6.55, 2.5, 16.88], [-6.78, 4.85, 18.22], [-8.7, 1.5, 18.22], [-10.08, 3.18, 18.5], [-9.36, 0.0, 19.51], [-9.42, 4.68, 19.79], [-6.06, 1.67, 19.79], [-6.99, 1.75, 21.13], [-8.49, 4.6, 21.13], [-7.74, 3.18, 21.13], [-8.21, 0.67, 21.13], [-7.27, 5.68, 21.13], [-6.06, 1.69, 22.48], [-9.39, 4.69, 22.47], [-9.36, 0.0, 22.72], [-10.07, 3.17, 23.68], [-8.7, 1.48, 24.03], [-6.74, 4.89, 24.09], [-7.72, 4.94, 25.38], [-7.83, 1.39, 25.39], [-8.49, 6.34, 25.47], [-8.93, 3.85, 25.3], [-6.57, 2.44, 25.39], [-6.92, 4.7, 26.79], [-8.81, 1.53, 26.7], [-10.17, 3.36, 26.84], [-5.4, 3.18, 7.03], [-3.97, 1.76, 6.95], [-2.15, 4.6, 6.95], [-2.99, 4.95, 8.28], [-3.12, 1.4, 8.28], [-3.77, 6.35, 8.14], [-4.28, 3.93, 8.48], [-1.84, 2.42, 8.48], [-2.09, 4.91, 9.65], [-4.03, 1.44, 9.65], [-5.4, 3.18, 10.06], [-4.68, 0.0, 10.99], [-4.75, 4.68, 11.3], [-1.37, 1.67, 11.3], [-2.31, 1.75, 12.63], [-3.81, 4.6, 12.63], [-3.06, 3.18, 12.63], [-3.53, 0.67, 12.63], [-2.59, 5.68, 12.63], [-1.38, 1.67, 13.97], [-4.74, 4.68, 13.97], [-4.68, 0.0, 14.25], [-5.4, 3.18, 15.26], [-4.02, 1.5, 15.54], [-2.1, 4.85, 15.54], [-3.02, 4.93, 16.88], [-3.09, 1.42, 16.88], [-2.34, 0.0, 16.88], [-4.24, 3.85, 16.88], [-1.87, 2.5, 16.88], [-2.1, 4.85, 18.22], [-4.02, 1.5, 18.22], [-5.4, 3.18, 18.5], [-4.68, 0.0, 19.51], [-4.74, 4.68, 19.79], [-1.38, 1.67, 19.79], [-2.31, 1.75, 21.13], [-3.81, 4.6, 21.13], [-3.06, 3.18, 21.13], [-3.53, 0.67, 21.13], [-2.59, 5.68, 21.13], [-1.39, 1.66, 22.47], [-4.73, 4.67, 22.48], [-4.67, 0.01, 22.74], [-5.38, 3.18, 23.77], [-4.02, 1.51, 24.08], [-2.11, 4.84, 24.09], [-3.01, 4.94, 25.47], [-3.09, 1.4, 25.43], [-3.78, 6.34, 25.42], [-4.27, 3.87, 25.45], [-1.84, 2.46, 25.4], [-2.06, 4.82, 26.78], [-4.03, 1.53, 26.75], [-5.39, 3.02, 26.96], [-0.72, 3.18, 7.03], [-13.33, 1.76, 6.95], [-11.51, 4.6, 6.95], [-12.35, 4.95, 8.28], [-12.49, 1.4, 8.28], [-13.14, 6.35, 8.14], [-13.64, 3.93, 8.48], [-11.2, 2.42, 8.48], [-11.45, 4.91, 9.65], [-13.39, 1.44, 9.65], [-0.72, 3.18, 10.06], [-0.0, 0.0, 10.99], [-14.11, 4.68, 11.3], [-10.73, 1.67, 11.3], [-11.67, 1.75, 12.63], [-13.17, 4.6, 12.63], [-12.42, 3.18, 12.63], [-12.89, 0.67, 12.63], [-11.95, 5.68, 12.63], [-10.74, 1.67, 13.97], [-14.1, 4.68, 13.97], [-0.0, 0.0, 14.25], [-0.72, 3.18, 15.26], [-13.38, 1.5, 15.54], [-11.46, 4.85, 15.54], [-12.39, 4.93, 16.88], [-12.45, 1.42, 16.88], [-13.14, 6.35, 16.88], [-13.6, 3.85, 16.88], [-11.23, 2.5, 16.88], [-11.46, 4.85, 18.22], [-13.38, 1.5, 18.22], [-0.72, 3.18, 18.5], [-0.0, 0.0, 19.51], [-14.1, 4.68, 19.79], [-10.74, 1.67, 19.79], [-11.67, 1.75, 21.13], [-13.17, 4.6, 21.13], [-12.42, 3.18, 21.13], [-12.89, 0.67, 21.13], [-11.95, 5.68, 21.13], [-10.74, 1.67, 22.46], [-14.12, 4.67, 22.46], [-1.44, 6.34, 22.75], [-0.75, 3.18, 23.71], [-13.43, 1.5, 24.06], [-11.43, 4.85, 23.97], [-12.34, 4.97, 25.32], [-12.42, 1.44, 25.33], [-11.68, 0.03, 25.29], [-13.6, 3.92, 25.26], [-11.2, 2.51, 25.29], [-11.48, 4.83, 26.66], [-13.23, 1.64, 26.74], [-14.71, 3.35, 26.81], [-0.36, 0.25, 39.13], [-3.82, 5.79, 38.51], [-1.59, 1.92, 37.9], [-13.58, 2.81, 37.32], [-2.12, 0.34, 36.3], [-14.1, 1.25, 35.67], [-13.28, 3.77, 35.0], [-1.28, 2.85, 34.33], [-0.38, 0.28, 33.42], [-3.87, 5.76, 32.73], [-1.59, 1.88, 32.07], [-13.56, 2.82, 31.53], [-2.13, 0.21, 30.44], [-14.13, 1.2, 29.99], [-13.69, 3.67, 29.32], [-1.83, 2.5, 29.18], [-3.45, 1.52, 39.13], [-5.49, 0.71, 38.51], [-4.69, 3.19, 37.9], [-2.63, 4.08, 37.32], [-5.21, 1.61, 36.3], [-3.16, 2.52, 35.67], [-2.33, 5.04, 35.0], [-4.38, 4.12, 34.33], [-3.47, 1.56, 33.42], [-5.51, 0.59, 32.69], [-4.69, 3.17, 32.15], [-2.64, 4.06, 31.42], [-5.15, 1.56, 30.56], [-3.89, 3.22, 29.65], [-2.19, 4.94, 29.09], [-4.57, 5.14, 28.63], [-6.55, 2.79, 39.13], [-8.58, 1.98, 38.51], [-7.78, 4.46, 37.9], [-5.73, 5.36, 37.32], [-8.31, 2.88, 36.3], [-6.25, 3.79, 35.67], [-5.43, 6.31, 35.0], [-7.48, 5.39, 34.33], [-6.59, 2.81, 33.4], [-8.58, 1.84, 32.66], [-7.84, 4.36, 31.99], [-5.75, 5.23, 31.5], [-8.31, 2.81, 30.22], [-6.24, 3.73, 29.84], [-4.0, 0.93, 28.66], [-7.17, 5.49, 28.52], [-9.64, 4.06, 39.13], [-11.68, 3.25, 38.51], [-10.88, 5.73, 37.9], [-7.39, 0.27, 37.32], [-11.4, 4.15, 36.3], [-9.35, 5.06, 35.67], [-7.09, 1.23, 35.0], [-9.14, 0.31, 34.33], [-9.64, 4.08, 33.39], [-11.66, 3.18, 32.73], [-10.9, 5.69, 32.01], [-7.4, 0.17, 31.33], [-11.54, 4.33, 30.19], [-9.29, 5.0, 29.56], [-6.88, 1.09, 29.16], [-9.04, 0.64, 28.42], [-12.74, 5.33, 39.13], [-14.77, 4.52, 38.51], [-12.54, 0.65, 37.9], [-10.49, 1.54, 37.32], [-14.5, 5.42, 36.3], [-12.44, 6.33, 35.67], [-10.19, 2.5, 35.0], [-12.23, 1.58, 34.33], [-12.74, 5.35, 33.39], [-14.82, 4.48, 32.74], [-12.54, 0.66, 32.11], [-10.48, 1.52, 31.4], [-14.49, 5.51, 30.45], [-11.08, 0.12, 29.62], [-10.38, 2.52, 29.22], [-12.47, 1.81, 28.51]], "relaxed_positions_A": [[-10.08, 3.18, 7.03], [-8.65, 1.76, 6.95], [-6.83, 4.6, 6.95], [-7.67, 4.95, 8.28], [-7.8, 1.4, 8.28], [-8.45, 6.35, 8.14], [-8.96, 3.93, 8.48], [-6.52, 2.42, 8.48], [-6.77, 4.91, 9.65], [-8.71, 1.44, 9.65], [-10.08, 3.18, 10.06], [-9.36, 0.0, 10.99], [-9.43, 4.68, 11.3], [-6.05, 1.67, 11.3], [-6.99, 1.75, 12.63], [-8.49, 4.6, 12.63], [-7.74, 3.18, 12.63], [-8.21, 0.67, 12.63], [-7.27, 5.68, 12.63], [-6.06, 1.67, 13.97], [-9.42, 4.68, 13.97], [-9.36, 0.0, 14.25], [-10.08, 3.18, 15.26], [-8.7, 1.5, 15.54], [-6.78, 4.85, 15.54], [-7.7, 4.93, 16.88], [-7.77, 1.42, 16.88], [-7.02, 0.0, 16.88], [-8.92, 3.85, 16.88], [-6.55, 2.5, 16.88], [-6.78, 4.85, 18.22], [-8.7, 1.5, 18.22], [-10.08, 3.18, 18.5], [-9.36, 0.0, 19.51], [-9.42, 4.68, 19.79], [-6.06, 1.67, 19.79], [-6.99, 1.75, 21.13], [-8.49, 4.6, 21.13], [-7.74, 3.18, 21.13], [-8.21, 0.67, 21.13], [-7.27, 5.68, 21.13], [-6.05, 1.69, 22.47], [-9.4, 4.69, 22.46], [-9.36, -0.0, 22.73], [-10.08, 3.17, 23.69], [-8.71, 1.47, 24.03], [-6.73, 4.9, 24.08], [-7.73, 4.94, 25.36], [-7.82, 1.41, 25.39], [-8.5, 6.34, 25.47], [-8.93, 3.86, 25.27], [-6.57, 2.46, 25.37], [-6.94, 4.68, 26.77], [-8.79, 1.56, 26.71], [-10.14, 3.41, 26.86], [-5.4, 3.18, 7.03], [-3.97, 1.76, 6.95], [-2.15, 4.6, 6.95], [-2.99, 4.95, 8.28], [-3.12, 1.4, 8.28], [-3.77, 6.35, 8.14], [-4.28, 3.93, 8.48], [-1.84, 2.42, 8.48], [-2.09, 4.91, 9.65], [-4.03, 1.44, 9.65], [-5.4, 3.18, 10.06], [-4.68, 0.0, 10.99], [-4.75, 4.68, 11.3], [-1.37, 1.67, 11.3], [-2.31, 1.75, 12.63], [-3.81, 4.6, 12.63], [-3.06, 3.18, 12.63], [-3.53, 0.67, 12.63], [-2.59, 5.68, 12.63], [-1.38, 1.67, 13.97], [-4.74, 4.68, 13.97], [-4.68, 0.0, 14.25], [-5.4, 3.18, 15.26], [-4.02, 1.5, 15.54], [-2.1, 4.85, 15.54], [-3.02, 4.93, 16.88], [-3.09, 1.42, 16.88], [-2.34, 0.0, 16.88], [-4.24, 3.85, 16.88], [-1.87, 2.5, 16.88], [-2.1, 4.85, 18.22], [-4.02, 1.5, 18.22], [-5.4, 3.18, 18.5], [-4.68, 0.0, 19.51], [-4.74, 4.68, 19.79], [-1.38, 1.67, 19.79], [-2.31, 1.75, 21.13], [-3.81, 4.6, 21.13], [-3.06, 3.18, 21.13], [-3.53, 0.67, 21.13], [-2.59, 5.68, 21.13], [-1.38, 1.67, 22.46], [-4.74, 4.67, 22.47], [-4.67, 0.02, 22.74], [-5.37, 3.19, 23.78], [-3.99, 1.53, 24.03], [-2.09, 4.86, 24.1], [-3.0, 4.95, 25.47], [-3.1, 1.41, 25.4], [-3.76, 6.36, 25.39], [-4.26, 3.89, 25.43], [-1.85, 2.48, 25.4], [-2.06, 4.82, 26.79], [-4.08, 1.54, 26.67], [-5.39, 3.07, 26.97], [-0.72, 3.18, 7.03], [-13.33, 1.76, 6.95], [-11.51, 4.6, 6.95], [-12.35, 4.95, 8.28], [-12.49, 1.4, 8.28], [-13.14, 6.35, 8.14], [-13.64, 3.93, 8.48], [-11.2, 2.42, 8.48], [-11.45, 4.91, 9.65], [-13.39, 1.44, 9.65], [-0.72, 3.18, 10.06], [-0.0, 0.0, 10.99], [-14.11, 4.68, 11.3], [-10.73, 1.67, 11.3], [-11.67, 1.75, 12.63], [-13.17, 4.6, 12.63], [-12.42, 3.18, 12.63], [-12.89, 0.67, 12.63], [-11.95, 5.68, 12.63], [-10.74, 1.67, 13.97], [-14.1, 4.68, 13.97], [0.0, 0.0, 14.25], [-0.72, 3.18, 15.26], [-13.38, 1.5, 15.54], [-11.46, 4.85, 15.54], [-12.39, 4.93, 16.88], [-12.45, 1.42, 16.88], [-13.14, 6.35, 16.88], [-13.6, 3.85, 16.88], [-11.23, 2.5, 16.88], [-11.46, 4.85, 18.22], [-13.38, 1.5, 18.22], [-0.72, 3.18, 18.5], [0.0, 0.0, 19.51], [-14.1, 4.68, 19.79], [-10.74, 1.67, 19.79], [-11.67, 1.75, 21.13], [-13.17, 4.6, 21.13], [-12.42, 3.18, 21.13], [-12.89, 0.67, 21.13], [-11.95, 5.68, 21.13], [-10.74, 1.66, 22.46], [-14.12, 4.67, 22.45], [-1.44, 6.35, 22.76], [-0.75, 3.19, 23.73], [-13.42, 1.54, 24.04], [-11.45, 4.83, 23.95], [-12.35, 4.98, 25.31], [-12.41, 1.45, 25.32], [-11.68, 0.04, 25.22], [-13.6, 3.92, 25.3], [-11.2, 2.52, 25.32], [-11.44, 4.88, 26.62], [-13.24, 1.62, 26.73], [-14.73, 3.33, 26.85], [-0.35, 0.2, 39.15], [-3.82, 5.74, 38.53], [-1.59, 1.87, 37.92], [-13.58, 2.76, 37.34], [-2.11, 0.28, 36.32], [-14.1, 1.2, 35.68], [-13.27, 3.72, 35.02], [-1.28, 2.8, 34.35], [-0.36, 0.23, 33.44], [-3.85, 5.68, 32.76], [-1.56, 1.81, 32.08], [-13.55, 2.79, 31.54], [-2.0, 0.05, 30.49], [-14.11, 1.18, 29.96], [-13.73, 3.63, 29.35], [-1.91, 2.36, 29.17], [-3.45, 1.47, 39.15], [-5.48, 0.65, 38.53], [-4.68, 3.14, 37.92], [-2.63, 4.03, 37.34], [-5.21, 1.55, 36.32], [-3.15, 2.47, 35.68], [-2.33, 4.99, 35.02], [-4.37, 4.07, 34.35], [-3.47, 1.51, 33.41], [-5.52, 0.55, 32.7], [-4.73, 3.15, 32.15], [-2.64, 3.94, 31.41], [-5.17, 1.55, 30.56], [-3.93, 3.2, 29.61], [-2.15, 4.85, 29.0], [-4.61, 5.21, 28.68], [-6.54, 2.74, 39.15], [-8.58, 1.93, 38.53], [-7.78, 4.41, 37.92], [-5.72, 5.3, 37.34], [-8.3, 2.82, 36.32], [-6.25, 3.74, 35.68], [-5.42, 6.26, 35.02], [-7.47, 5.34, 34.35], [-6.63, 2.78, 33.41], [-8.63, 1.81, 32.71], [-7.85, 4.35, 32.01], [-5.73, 5.21, 31.48], [-8.34, 2.82, 30.21], [-6.26, 3.68, 29.86], [-4.27, 0.95, 28.56], [-7.22, 5.42, 28.53], [-9.64, 4.01, 39.15], [-11.67, 3.2, 38.53], [-10.87, 5.68, 37.92], [-7.39, 0.22, 37.34], [-11.4, 4.1, 36.32], [-9.34, 5.01, 35.68], [-7.08, 1.18, 35.02], [-9.13, 0.26, 34.35], [-9.66, 4.05, 33.39], [-11.67, 3.12, 32.78], [-10.92, 5.67, 32.02], [-7.43, 0.16, 31.34], [-11.58, 4.3, 30.19], [-9.36, 5.02, 29.5], [-6.92, 1.09, 29.18], [-9.07, 0.62, 28.42], [-12.73, 5.28, 39.15], [-14.77, 4.47, 38.53], [-12.53, 0.6, 37.92], [-10.48, 1.49, 37.34], [-14.49, 5.37, 36.32], [-12.44, 6.28, 35.68], [-10.18, 2.45, 35.02], [-12.23, 1.53, 34.35], [-12.75, 5.31, 33.4], [-14.85, 4.42, 32.75], [-12.54, 0.6, 32.12], [-10.5, 1.51, 31.39], [-14.52, 5.47, 30.43], [-11.1, 0.12, 29.61], [-10.39, 2.5, 29.22], [-12.47, 1.81, 28.48]], "largest_force_eV_per_A": 0.067}, "notes_on_the_results": {"warnings": ["The joined cell has rearranged, moving an atom of Ni in NiGe by 1.2 Å, and another search could end elsewhere."]}, "run_times": ["structure search with the learned potential PET-MAD and D3 (245 atoms): 758 s on 16 vCPUs (AMD EPYC).", "r²SCAN+rVV10 potentials and edges of a bulk crystal in our DFT code (11 atoms): 5 s on 16 vCPUs (AMD EPYC).", "HSE06 band edges of a bulk crystal in our DFT code (11 atoms): 7 s on 16 vCPUs (AMD EPYC).", "r²SCAN+rVV10 relaxation of a slab in our DFT code, 3 runs (80 to 245 atoms): 84 to 2,944 s each on 16 vCPUs (AMD EPYC, Intel Xeon).", "r²SCAN+rVV10 single point of a slab in our DFT code (245 atoms): 330 s on 60 vCPUs (AMD EPYC).", "r²SCAN+rVV10 single point of a slab in our DFT code, 2 runs (80 to 165 atoms): 57 to 732 s each on 16 vCPUs (Intel Xeon)."]}